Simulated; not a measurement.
{"formula": "Hf4Rh5Pt", "space_group": "C2/m", "property": "Bader charges", "method": {"name": "r²SCAN, with Bader's analysis of the density", "program": "our DFT code", "known_error": "In our tests on over 100 crystals, our DFT code's and VASP's mean charges of an element differed by 0.01 e in the median, and by about 0.3 e at most, in perchlorates, where our DFT code's match a calculation with all the electrons."}, "notes": ["Sites are numbered by element in the order of the structure's list, and are given only where an element's atoms differ by 0.05 e or more.", "A Bader charge is not an oxidation state: in a salt it's usually smaller, and in an alloy it also counts how the atoms share the space.", "Our own script averages the atoms' charges, and gives any maximum of the density on a bond between two like atoms of a non-metal or metalloid to those atoms.", "Electrons between the atoms, as in an electride, count as an atom's unless the density has a maximum there.", "The values leave out spin–orbit coupling."], "structure": {"cell": {"a": 14.745, "b": 4.27, "c": 5.575, "beta": 109.79}, "sites": [["Hf", "4i", 0.1988, 0, 0.6272], ["Hf", "4i", 0.4161, 0, 0.1499], ["Rh", "2a", 0, 0, 0], ["Rh", "4i", 0.2057, 0, 0.12], ["Rh", "4i", 0.3861, 0, 0.6435], ["Pt", "2c", 0, 0, 0.5]], "relaxed_in": "r²SCAN", "starting_structure": "a guess, made by putting other elements into another crystal's structure, and relaxing or resizing it with learned potentials"}, "values": {"mean_charges_e": {"Hf": 1.72, "Rh": -1.11, "Pt": -1.36}, "charges_of_unlike_sites_e": {"Hf1": 1.69, "Hf2": 1.76, "Rh1": -0.67, "Rh2": -1.27, "Rh3": -1.16}, "mean_basin_volumes_Å3": {"Hf": 12.5, "Rh": 18.8, "Pt": 21.1}}, "ground_state": {"method": "r²SCAN", "program": "our DFT code", "energy_above_hull_meV_per_atom": 13, "magnetic_order": "none"}, "run_times": {"this_property": ["Our DFT code, r²SCAN single point with Bader charges (10 atoms, 576 k-points): 70 s on 16 vCPUs (Intel Xeon)."]}}